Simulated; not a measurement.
{"reaction": "Pt(CH2CHCH2)2 + SiCl(CH3)3 → Pt(CH2CHCH2)Cl + Si(CH2CHCH2)(CH3)3", "what": "Exchange of ligands in the gas: CH2CHCH2 on Pt changes places with Cl on the Si of SiCl(CH3)3.", "abbreviations": {"CH2CHCH2": "allyl"}, "about": "One reaction of two uncharged molecules in the gas. The first is a precursor for atomic layer or chemical vapour deposition, a fragment of one or the product of its earlier exchanges, and the other a co-reactant, etchant, by-product or radical that it may meet. Such reactions run where doses overlap, and are only analogues of those on a surface. The reaction was listed by rule, so the same pair may react faster in another way, and its molecules may never have been made. Each is taken as a monomer, though some, such as BH3 and many of Al's, dimerise. Formulas show which atoms are joined, and no multiple bonds.", "method": {"program": "PySCF 2.15.1, in Gaussian basis sets with density fitting. Elements beyond Kr have scalar-relativistic core potentials, and lighter ones no relativity.", "search": "The learned potential OrbMol-v2 searched each molecule's shapes, conformers and spins. It sought the path from random guesses with the bonds half made, and by drawing the free molecules together, and followed each saddle down on both sides. Isomers of one complex are taken to interconvert freely.", "structures": "The lowest few forms of each molecule and the lowest path's saddles were relaxed in ωB97X-D3(BJ), in def2-TZVP with def2-SVP on C and H. So were that path's intermediates, and the reactants' complex and the deepest one where the potential binds them by over 34 kJ/mol, in one whole spin. That functional also gave the harmonic vibrations (by finite differences), the dipoles, the Mayer bond orders and the Hirshfeld charges, whose free atoms are spherical, spin-restricted Hartree–Fock ones.", "energies": "Single points on those structures in def2-TZVPD, with no counterpoise correction. ωB97M-V is the main method, and each molecule has the spin that is lowest in it. Open shells are unrestricted, and so is a singlet saddle, pair's complex or molecule with a partly filled d shell, where ωB97X-D3(BJ) finds that lower. Those states were tested for stability only in that functional, from which the others start. The d⁰ molecules of Cr, Ru and Os were tested too, unless a doubt says otherwise, but are taken as open shells only where all four functionals prefer that by 8 kJ/mol or more, since exact exchange favours it. Other singlet molecules are restricted and untested. r²SCAN has no exact exchange, and usually puts barriers too low. Spin–orbit coupling is left out, but for the levels of free O, OH and halogen atoms, which are from separate first-order PBE0 runs in our DFT code.", "CCSD(T)": "On restricted Hartree–Fock orbitals with a frozen core, in def2-TZVPP, plus MP2's change on going to def2-QZVPP. It isn't extrapolated to a complete basis. Transition metals' outer s and p shells, and the d shells of Ga to Br and In to I, are correlated in these valence bases with no counterpoise correction, which overbinds their saddles and complexes (by up to 26 kJ/mol, or 39%, in a few tests in MP2).", "thermal_terms": "Ideal gases at 1 bar, of rigid rotors with unscaled harmonic vibrations, each in one conformer. The entropy of modes under about 100 cm⁻¹ is damped by Grimme's formula. All the methods share these terms.", "rates": "Transition-state theory from the free reactants over each saddle, with Eckart's tunnelling. That is in series with their meeting, as hard spheres 5 Å across, and with the products' parting, by detailed balance with such a meeting (or for a single product, with its falling apart at kT/h). They're forward rates, in the limit of high pressure, with any complex in a steady state. An error of 10 kJ/mol changes one eightfold at 300 °C. The shared entropies' error can be tenfold too, and isn't in the spread."}, "known_errors": ["Against measurements on small molecules, ωB97M-V missed three of our five marks. Its reaction enthalpies are off by 7 kJ/mol on average (8%) in 27 cases with no transition metal, which passed, and by 20 (24%) in 14 with one, which missed. Its 16 rates of abstraction are off threefold on average, which passed. Its 12 other rates are off twentyfold, and their changes between like cases by 106%, which missed. The worst are its only two of transition metals: Ti(NMe2)4 with NH3 is ten million times too slow, for no known reason, and Fe(CO)4 with H2, which changes spin, 20,000 times too fast. Its 20 activation energies are off by 7 kJ/mol (42%), which missed. In that order CCSD(T), which lacks that Ti case, is off by 6%, 16%, elevenfold, eightfold and 21%. Four more cases have no calculated rate. Nearly all the rates are of silanes and germanes, and none is of Mo, W, Ru, Rh or Ir, nor of an exchange between centres, a silylation, an addition to an oxo or a transfer of O.", "In 47 random cases with a rate, most of them small, a separate search from other random starts gave one over ten times higher in 1 (2%), by 300,000 times, and over ten times lower in 2.", "DFT refines only the potential's lowest saddle for a stage, unless that fails. "], "molecules": {"Pt(CH2CHCH2)2": {"spin": "singlet", "reacting_bonds": ["Pt–C 2.11 Å, order 0.43; summed over that group's 3 donor atoms, 1.77"], "charges_e": ["Pt +0.27"], "dipole_D": 0.32, "symmetry_number": 2}, "SiCl(CH3)3": {"spin": "singlet", "reacting_bonds": ["Si–Cl 2.08 Å, order 1.09"], "charges_e": ["Si +0.39"], "dipole_D": 2.32, "symmetry_number": 3}, "Pt(CH2CHCH2)Cl": {"spin": "singlet", "reacting_bonds": ["Pt–Cl 2.24 Å, order 0.94"], "charges_e": ["Pt +0.25"], "dipole_D": 5.45, "symmetry_number": 1}, "Si(CH2CHCH2)(CH3)3": {"spin": "singlet", "reacting_bonds": ["Si–C 1.89 Å, order 1.03"], "charges_e": ["Si +0.39"], "dipole_D": 0.63, "symmetry_number": 1}}, "reaction_enthalpy_at_298_K_kJ_mol": {"ωB97M-V": 90.4, "PW6B95-D3(BJ)": 86.4, "PBE0-D3(BJ)": 88.6, "r²SCAN-D4": 87.5, "CCSD(T)": 89.0, "range": "4.0 kJ/mol, 5% of their mean size", "signs": "agree"}, "of_which_zero_point_kJ_mol": -1.7, "reaction_entropy_at_298_K_J_mol_K": 41.9, "ωB97M-V_reaction_free_energy_at_1_bar_kJ_mol": {"100 °C": 75.6, "200 °C": 72.7, "300 °C": 70.0, "400 °C": 67.5}, "paths": [{"whole_spin": "singlet", "tries": 176, "path": "The lowest found. A lower one may exist.", "stages": [{"saddle_between": "the reactants' complex and an intermediate that of the reacting bonds has only the old Pt–C and the new Pt–Cl, by descents on the potential, whose saddle is like this one", "imaginary_mode_cm-1": "84i", "enthalpy_over_the_free_reactants_at_298_K_kJ_mol": {"ωB97M-V": 95.1, "PW6B95-D3(BJ)": 90.5, "PBE0-D3(BJ)": 92.0, "r²SCAN-D4": 91.3, "range": "4.6 kJ/mol, 5% of their mean size", "signs": "agree"}, "of_which_zero_point_kJ_mol": 2.3, "entropy_at_298_K_J_mol_K": -171.4, "parting": ["Pt–C 2.09 Å, order 0.82; summed over that group's 3 donor atoms, 0.84", "Si–Cl 2.28 Å, order 0.74"], "forming": ["Pt–Cl 2.38 Å, order 0.41", "Si–C 3.57 Å, order 0.00"], "other_bonds_between_the_two": ["Pt–Si 2.63 Å, order 0.37"], "charge_on_the_first_reactants_atoms_e": 0.02, "structure_Å": "Pt 0.00 0.00 0.00; C 0.76 1.79 -0.76; H 1.16 2.29 0.15; H 1.63 1.58 -1.41; C -0.18 2.71 -1.45; H -0.99 3.14 -0.83; C -0.14 3.06 -2.75; H -0.88 3.74 -3.18; H 0.64 2.68 -3.41; C 1.81 -0.99 0.14; H 2.31 -0.67 1.06; H 2.47 -1.02 -0.73; C 0.76 -1.99 0.23; H 0.58 -2.66 -0.62; C -0.20 -1.88 1.23; H 0.05 -1.45 2.21; H -1.10 -2.51 1.20; C -3.04 0.57 -2.87; H -2.68 1.60 -3.00; H -4.02 0.60 -2.39; H -3.14 0.12 -3.88; Si -1.80 -0.42 -1.87; C -0.33 -0.62 -3.01; H 0.17 0.34 -3.20; H 0.42 -1.34 -2.64; H -0.73 -1.00 -3.97; C -2.51 -2.09 -1.45; H -3.31 -2.02 -0.71; H -2.93 -2.52 -2.37; H -1.74 -2.79 -1.08; Cl -2.26 0.74 0.03"}, {"saddle_between": "an intermediate that of the reacting bonds has only the old Pt–C and the new Pt–Cl and the products' complex, by descents on the potential, whose saddle is like this one", "imaginary_mode_cm-1": "138i", "enthalpy_over_the_free_reactants_at_298_K_kJ_mol": {"ωB97M-V": 114.0, "PBE0-D3(BJ)": 115.2, "r²SCAN-D4": 118.2, "range": "4.2 kJ/mol, 4% of their mean size", "signs": "agree"}, "of_which_zero_point_kJ_mol": 5.6, "entropy_at_298_K_J_mol_K": -178.8, "parting": ["Pt–C 2.37 Å, order 0.24; summed over that group's 3 donor atoms, 0.56", "Si–Cl 3.60 Å, order 0.00"], "forming": ["Pt–Cl 2.36 Å, order 0.78", "Si–C 2.03 Å, order 0.85"], "other_bonds_between_the_two": ["Pt–Si 2.69 Å, order 0.24"], "charge_on_the_first_reactants_atoms_e": 0.33, "structure_Å": "Pt 0.00 0.00 0.00; C -0.95 2.13 0.54; H -0.30 2.92 0.13; H -1.69 2.58 1.22; C -1.76 1.49 -0.56; H -2.70 1.02 -0.25; C -1.45 1.49 -1.87; H -0.54 1.96 -2.24; H -2.13 1.04 -2.60; C 0.79 -1.89 -0.32; H 1.88 -1.98 -0.21; H 0.38 -2.28 -1.26; C -0.03 -1.89 0.86; H 0.40 -1.98 1.86; C -1.38 -1.48 0.65; H -2.02 -1.29 1.51; H -1.90 -1.81 -0.25; C -1.13 0.67 3.34; H -0.95 1.01 4.37; H -0.99 -0.42 3.32; H -2.18 0.88 3.09; Si 0.07 1.55 2.20; C 0.26 3.32 2.82; H 0.71 3.31 3.82; H 0.93 3.90 2.16; H -0.70 3.86 2.88; C 1.80 0.86 2.45; H 2.10 1.11 3.48; H 2.50 1.32 1.75; H 1.86 -0.23 2.33; Cl 1.79 1.20 -0.95"}], "lowest_complexes_found": [{"what": "the products' complex", "enthalpy_over_the_free_reactants_at_298_K_kJ_mol": {"ωB97M-V": -14.1, "PW6B95-D3(BJ)": -9.1, "PBE0-D3(BJ)": -14.7, "r²SCAN-D4": -12.3, "range": "5.6 kJ/mol, 45% of their mean size", "signs": "agree"}, "entropy_at_298_K_J_mol_K": -165.5, "parting": ["Pt–C 2.18 Å, order 0.54; summed over that group's 3 donor atoms, 1.05", "Si–Cl 4.28 Å, order 0.00"], "forming": ["Pt–Cl 2.33 Å, order 0.77", "Si–C 1.89 Å, order 1.03"], "charge_on_the_first_reactants_atoms_e": 0.29}, {"what": "an intermediate that of the reacting bonds has only the old Pt–C and the new Pt–Cl", "enthalpy_over_the_free_reactants_at_298_K_kJ_mol": {"ωB97M-V": 46.9, "PW6B95-D3(BJ)": 47.0, "PBE0-D3(BJ)": 43.7, "r²SCAN-D4": 36.9, "range": "10.1 kJ/mol, 23% of their mean size", "signs": "agree"}, "entropy_at_298_K_J_mol_K": -161.5, "parting": ["Pt–C 2.07 Å, order 0.72; summed over that group's 3 donor atoms, 1.00", "Si–Cl 3.24 Å, order 0.07"], "forming": ["Pt–Cl 2.35 Å, order 0.73", "Si–C 3.01 Å, order 0.13"], "other_bonds_between_the_two": ["Pt–Si 2.32 Å, order 0.80"], "charge_on_the_first_reactants_atoms_e": 0.29}]}], "rates": {"°C": [100, 200, 300, 400], "log10_rate_constant_cm3_per_molecule_and_s": {"ωB97M-V": [-31.8, -28.4, -26.1, -24.5], "PBE0-D3(BJ)": [-32.0, -28.5, -26.2, -24.6], "r²SCAN-D4": [-32.4, -28.8, -26.5, -24.8], "range": [0.6, 0.4, 0.4, 0.3]}, "ωB97M-V_log10_chance_per_collision": [-22.2, -18.8, -16.6, -15.0], "ωB97M-V_limited_at_300_°C_by": "a saddle", "ωB97M-V_tunnelling_factor_at_the_highest_saddle": [1.0, 1.0, 1.0, 1.0]}, "doubts": ["Some of these results are doubtful; see the notes after them."], "notes_on_the_results": {"doubts": ["The singlet saddle didn't converge in PW6B95-D3(BJ).", "On the potential the singlet saddle's descent towards the reactants stops in a strained form, about 73 kJ/mol over them. The way between the two wasn't sought, so the barrier may be higher."]}, "run_times": ["search over shapes, conformers and spins, with the learned potential OrbMol-v2, 4 runs (10 to 21 atoms): 29 to 99 s each on 4 vCPUs (AMD EPYC, Intel Xeon).", "ωB97X-D3(BJ) relaxations and vibrations, and single points in four functionals, in PySCF, 4 runs (10 to 21 atoms): 272 to 797 s each on 8 vCPUs (AMD EPYC, Intel Xeon).", "search for a reaction's path, with the learned potential OrbMol-v2, 2 runs (31 atoms): 1,074 to 1,896 s each on 16 vCPUs (AMD EPYC, Intel Xeon).", "ωB97X-D3(BJ) saddle search and vibrations, and single points in four functionals, in PySCF, 2 runs (31 atoms): 2,922 to 7,838 s each on 16 vCPUs (AMD EPYC, Intel Xeon).", "ωB97X-D3(BJ) relaxation of a complex, its vibrations, and single points in four functionals, in PySCF, 2 runs (31 atoms): 4,093 to 4,240 s each on 16 vCPUs (AMD EPYC).", "CCSD(T) in a triple-zeta basis, and MP2 in that and a quadruple-zeta one, in PySCF, 2 runs (17 to 21 atoms): 2,247 to 2,741 s each on 32 vCPUs (AMD EPYC, Intel Xeon).", "CCSD(T) in a triple-zeta basis, and MP2 in that and a quadruple-zeta one, in PySCF, 2 runs (10 to 14 atoms): 471 to 504 s each on 16 vCPUs (AMD EPYC)."]}